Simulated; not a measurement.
{"formula": "Hf2Mn2Al", "space_group": "P4/mbm", "property": "magnetic ground state among collinear orders", "method": {"name": "r²SCAN", "program": "dft", "known_error": "On metals of V to Ni other than oxides and halides in our tests, it told rightly whether a magnet has a net moment or is an antiferromagnet in 82 of 96, made strong magnets' net moments 14% too large on average, and gave moments to 13 of 22 that have no magnetic order. Its competing phases and elements may have used any of our builds. Put on one zero, their energies agreed within 0.13 meV per atom in nine of ten, but about one magnetic run in fifty ended in another state."}, "notes": ["The moments are spins alone, and a site's is that within a sphere whose radius is about 0.4 of its atom's shortest bond.", "The values with spin–orbit coupling rest on a further run, with no atom moved and the spins started along c. All the others leave it out.", "The polarisation is averaged over about 0.1 eV.", "Moments that are too large can reverse the polarisation's sign, as they do in iron.", "In our tests r²SCAN made most magnetic metals' net moments too large, a few by over half. A weak moment can be several times too large, and even a large one may not be real.", "r²SCAN's large moments on Mn made several metals' volumes over 5% too large in our tests."], "caution": "Some of these results are doubtful; see the notes after them.", "values": {"magnetic_order": "ferromagnetic", "kind_of_order_is_decided_in_this_method": true, "net_moment_μB_per_formula_unit": 5.24, "magnetisation_T": 0.7, "site_moments_μB": {"Hf": -0.26, "Mn": 3.08}, "spin_polarisation_at_fermi_level_percent": 12, "with_spin_orbit": {"sizes_of_spin_moments_μB": {"Hf": 0.26, "Mn": 3.07}, "net_spin_moment_μB_per_formula_unit": 5.19}, "without_it_on_the_same_k_points": {"sizes_of_spin_moments_μB": {"Hf": 0.26, "Mn": 3.08}, "net_spin_moment_μB_per_formula_unit": 5.2}, "list_of_orders": [{"order": "parallel spins", "energy_meV_per_magnetic_atom": 0}, {"order": "spins opposed in none of the Mn–Mn pairs at 2.55 Å, half at 3.65 Å and none at 3.83 Å", "energy_meV_per_magnetic_atom": 110}, {"order": "spins opposed in none of the Mn–Mn pairs at 2.55 Å, none at 3.65 Å and half at 3.83 Å", "energy_meV_per_magnetic_atom": 162}, {"order": "spins opposed in none of the Mn–Mn pairs at 2.55 Å, all at 3.65 Å and none at 3.83 Å", "energy_meV_per_magnetic_atom": 213}, {"order": "spins opposed in all of the Mn–Mn pairs at 2.55 Å, none at 3.65 Å and half at 3.83 Å", "energy_meV_per_magnetic_atom": 278}]}, "structure": {"cell": {"a": 6.903, "c": 3.653}, "sites": [["Hf", "4g", 0.1691, 0.6691, 0], ["Mn", "4h", 0.3696, 0.8696, 0.5], ["Al", "2b", 0, 0, 0.5]], "relaxed_in": "r²SCAN", "starting_structure": "a guess, made by putting other elements into a known structure and scaling its cell"}, "ground_state": {"method": "r²SCAN", "program": "dft", "energy_above_hull_meV_per_atom": 129}, "notes_on_the_results": {"notes": ["By their coarse meshes of k-points, the list's energies can be several meV off.", "The opposed moments on Hf are too small to count in the order's name, and over 0.5 μB they would make it ferrimagnetic.", "This is the lowest state found from 16 collinear starts. The list's distances and energies, per Mn, are from rougher runs with fewer k-points, on the structure relaxed from parallel spins. With the two compared states relaxed and with the full k-points, the best other state of short period (spins opposed in none of the pairs at 2.55 Å, none at 3.65 Å and half at 3.83 Å) lies 154 meV per Mn higher. An order that turns over less often, as with two layers up and two down, or unevenly, as with one spin in four, lies closer to parallel spins, at +110 meV per Mn in the rougher runs, but isn't counted as the best other state. The list leaves out further states, from +225 up."]}}